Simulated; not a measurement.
{"material": "I4/mmm Rb₂HgO₂(101) on I4₁/amd YVO₄(100)", "family": "junctions of semiconductors and insulators", "design": {"substrate": "YVO4", "film": "Rb2HgO2", "fit": 1}, "method": "One abrupt interface between two stoichiometric slabs in vacuum, at 0 K, with the film strained to the substrate. Indices are on the axes of each space group's standard setting. Each crystal was relaxed beforehand in r²SCAN+rVV10 in VASP. The learned potential PET-MAD ranked its faces and endings, and with D3 chose the arrangement, and but for magnetic metals and some other magnets set the film's thinning and inner displacements and each slab's far face, which DFT holds as they are. r²SCAN+rVV10 in our DFT code (PAW, 480 eV, dipole correction) relaxed up to 6 Å on each side of the interface, and the same atoms of each slab alone, for up to three pairs of endings. The values are those of the pair with the highest work of separation less the cost of its two cuts, which is the potential's less what the bare slabs gain in DFT. Band edges are those of the unstrained bulk crystals in HSE06, plus any spin–orbit shift from r²SCAN in VASP, lined up by the atoms' potentials in each slab's middle, and followed to the interface along any field there.", "check_against_measurements": {"summary": "The valence offsets were compared with published measurements on 103 pairs, whatever face was measured, and the conduction offsets on 40, many of them derived from measured gaps. They were 0.91 and 0.93 eV off (root mean square). Half of the valence offsets were within 0.38 eV, but 19 missed by over 1 eV, and the worst by 3.9 eV. Sorted afterwards, those with a face that is said to be made neutral by a partly filled plane, or with a warning of a field, did no better than predicting no change, and those with a gap of over 6 eV were about 1.2 eV off. The work and the dipole are unchecked. About a fifth of the library was added after this comparison: most of its magnets, ordered alloys and semimetals, every crystal of over 24 atoms, and those with Pr, Nd or a noble gas.", "properties": {"valence offset": {"bar": "missed, with a mean error in a change of 0.92 eV, against a bar of 0.35 and 1.76 for predicting no change", "least_change_taken_as_resolved": "0.95 eV"}, "conduction offset": {"bar": "missed, with a mean error in a change of 0.70 eV, against a bar of 0.35 and 1.42 for predicting no change", "least_change_taken_as_resolved": "0.95 eV"}}}, "known_limit": "Our DFT code often warns that a k-mesh, which is shifted off Γ, lacks the crystal's symmetry. For 107 bulk crystals with that warning, the HSE06 gaps were within 0.1 eV of VASP's. Its effect on the slabs is untested.", "warnings": ["Nothing tests how far the two crystals would react in time, or whether this interface could be grown. Other faces, endings or oxygen contents can give very different values."], "caution": "Some of these results are doubtful; see the notes after them.", "substrate": {"formula": "YVO4", "space_group": "I4_1/amd", "lattice_lengths_A": [7.104, 7.104, 6.284], "face": "(100)", "cells_in_the_ending": 1, "outer_planes_before_relaxing": "O₂, Y₂V₂O₄ at 1.3 Å, O₂ at 2.6 Å", "on_the_relaxed_bare_face": "each element's outermost atom lies at a depth of 0.0 Å for O, 1.2 Å for V and 1.3 Å for Y", "hse06_gap_eV": 4.45, "r2scan_rvv10_gap_without_spin_orbit_coupling_eV": 3.3, "spin_orbit_coupling_included": true, "bare_ionisation_energy_eV": 8.65, "bare_electron_affinity_eV": 4.2}, "film": {"formula": "Rb2HgO2", "space_group": "I4/mmm", "lattice_lengths_A": [4.087, 4.087, 14.263], "face": "(101)", "cells_in_the_ending": 1, "outer_planes_before_relaxing": "Rb, O at 0.8 Å, Hg at 1.3 Å, O at 1.9 Å", "on_the_relaxed_bare_face": "each element's outermost atom lies at a depth of 0.0 Å for Rb, 0.8 Å for O and 1.2 Å for Hg", "note": "The lattice lengths are the unstrained crystal's, and the bare levels the strained film's.", "hse06_gap_eV": 3.39, "r2scan_rvv10_gap_without_spin_orbit_coupling_eV": 2.46, "spin_orbit_coupling_included": true, "bare_ionisation_energy_eV": 3.97, "bare_electron_affinity_eV": 0.57}, "fit": "3 cells of Rb₂HgO₂(101) on 2 of YVO₄(100), with [13-1] along [01-1], in 89.3 Å² and 219 atoms; the film is strained by +2.5% and −4.2% in the plane and +2.2% along its normal", "values": {"valence_offset_eV": 2.32, "conduction_offset_eV": 1.26, "work_of_separation_J_per_m2": 0.52, "shortest_distance_across_A": 2.14, "interface_dipole_eV": -2.36, "alignment": "staggered (type II), with the lower conduction edge in YVO₄ and the higher valence edge in Rb₂HgO₂"}, "standard_errors": {}, "definitions": {"valence_offset_eV": "The film's valence edge less the substrate's.", "conduction_offset_eV": "The film's conduction edge less the substrate's.", "work_of_separation_J_per_m2": "The energy to part the interface into two relaxed slabs, with the film still strained.", "shortest_distance_across_A": "The shortest distance between an atom of the substrate and one of the film.", "interface_dipole_eV": "How far joining raises the film's levels against the substrate's, from where a common vacuum level puts them."}, "search": ["the learned potential PET-MAD, with D3's dispersion, relaxed 32 placings, and has a work of separation of 0.58 J/m² for this one", "YVO₄ ends, before relaxing and in one cell of its face, in O₂, Y₂V₂O₄ at 1.3 Å, O₂ at 2.6 Å", "Rb₂HgO₂ ends, before relaxing and in one cell of its face, in Rb, O at 0.8 Å, Hg at 1.3 Å, O at 1.9 Å"], "other_endings": [], "bonding": "shortest distance across 2.14 Å (O–Y, the film's atom first); contacts within 1.17 times their covalent radii and 0.7 Å of both atoms' shortest: O–Y 1.1 per nm² at 2.14 Å, Rb–O 7.8 per nm² at 2.72–3.17 Å, Rb–Y 1.1 per nm² at 3.57 Å, Rb–V 1.1 per nm² at 3.57 Å", "structure": {"cell_A": [[6.284, 7.104, 0.0], [-6.284, 7.104, 0.0], [0.0, 0.0, 53.76]], "symbols": "O O Y Y V V O O O O O O O O Y Y V V O O O O O O O O Y Y V V O O O O O O O O Y Y V V O O O O O O O O Y Y V V O O O O O O O O Y Y V V O O O O O O O O Y Y V V O O O O O O O O Y Y V V O O O O O O O O Y Y V V O O O O O O O O Y Y V V O O O O O O O O Y Y V V O O O O O O O O Y Y V V O O O O O O Rb O Hg O Rb Rb O Hg O Rb Rb O Hg O Rb Rb O Hg O Rb Rb O Hg O Rb Rb O Hg O Rb Rb O Hg O Rb Rb O Hg O Rb Rb O Hg O Rb Rb O Hg O Rb Rb O Hg O Rb Rb O Hg O Rb Rb O Hg O Rb Rb O Hg O Rb Rb O Hg O Rb", "substrate_atoms": 144, "positions_from_the_learned_potential_A": [[-1.16, 10.65, 6.63], [-0.4, 7.1, 6.63], [-4.75, 7.1, 7.96], [-3.1, 10.65, 7.96], [-0.01, 3.55, 7.82], [-1.56, 7.1, 7.82], [1.14, 2.25, 7.76], [-2.7, 8.4, 7.77], [1.14, 4.85, 7.76], [3.58, 5.8, 7.76], [-0.5, 7.1, 9.2], [-1.07, 10.66, 9.19], [-4.25, 7.1, 10.13], [2.68, 3.55, 10.13], [-1.56, 10.66, 11.42], [6.27, 7.1, 11.42], [-3.14, 7.1, 11.44], [1.58, 3.55, 11.44], [4.23, 5.8, 11.45], [0.48, 4.86, 11.45], [-2.06, 8.41, 11.45], [0.49, 2.24, 11.45], [2.67, 3.55, 12.75], [-4.24, 7.1, 12.75], [-1.09, 10.66, 13.67], [-0.48, 7.1, 13.67], [-4.71, 7.1, 14.99], [3.14, 3.55, 14.99], [0.0, 3.55, 14.99], [-1.57, 7.1, 14.99], [1.09, 2.24, 14.99], [-2.67, 8.42, 14.99], [1.09, 4.87, 14.99], [3.62, 5.79, 14.99], [-0.48, 7.1, 16.3], [-1.09, 10.66, 16.3], [-4.24, 7.1, 17.23], [2.67, 3.55, 17.23], [-1.57, 10.66, 18.54], [0.0, 0.0, 18.54], [-3.14, 7.1, 18.54], [1.57, 3.55, 18.54], [4.24, 5.79, 18.54], [0.48, 4.87, 18.54], [-2.05, 8.42, 18.54], [0.48, 2.24, 18.54], [2.67, 3.55, 19.85], [-4.24, 7.1, 19.85], [-1.09, 10.66, 20.78], [-0.48, 7.1, 20.78], [-4.71, 7.1, 22.07], [3.14, 3.55, 22.13], [-0.01, 3.55, 22.08], [-1.58, 7.1, 22.07], [1.09, 2.25, 22.09], [-2.67, 8.41, 22.06], [1.08, 4.87, 22.12], [3.63, 5.8, 22.09], [-0.47, 7.12, 23.39], [-1.09, 10.62, 23.43], [-4.19, 7.14, 24.32], [2.65, 3.5, 24.4], [-1.57, 10.69, 25.88], [0.03, 14.14, 25.47], [-3.15, 7.1, 25.69], [1.53, 3.49, 25.7], [4.28, 5.79, 25.6], [0.4, 4.81, 25.69], [-1.99, 8.37, 25.87], [0.37, 2.19, 25.74], [2.53, 3.43, 27.01], [1.97, 6.89, 26.88], [-1.16, 3.55, 6.63], [5.88, 7.1, 6.63], [1.53, 7.1, 7.96], [-3.1, 3.55, 7.96], [-0.01, 10.65, 7.82], [4.73, 7.1, 7.82], [1.14, 9.35, 7.76], [3.58, 8.4, 7.77], [1.14, 11.95, 7.76], [-2.7, 5.8, 7.76], [5.78, 7.1, 9.2], [-1.07, 3.55, 9.19], [2.04, 7.1, 10.13], [2.68, 10.66, 10.13], [-1.56, 3.55, 11.42], [-0.01, 7.1, 11.42], [3.14, 7.1, 11.44], [1.58, 10.66, 11.44], [-2.06, 5.8, 11.45], [0.48, 11.96, 11.45], [4.23, 8.41, 11.45], [0.49, 9.35, 11.45], [2.67, 10.66, 12.75], [2.05, 7.1, 12.75], [-1.09, 3.55, 13.67], [5.81, 7.1, 13.67], [1.57, 7.1, 14.99], [3.14, 10.66, 14.99], [0.0, 10.66, 14.99], [4.71, 7.1, 14.99], [1.09, 9.34, 14.99], [3.62, 8.42, 14.99], [1.09, 11.97, 14.99], [-2.67, 5.79, 14.99], [5.81, 7.1, 16.3], [-1.09, 3.55, 16.3], [2.05, 7.1, 17.23], [2.67, 10.66, 17.23], [-1.57, 3.55, 18.54], [0.0, 7.1, 18.54], [3.14, 7.1, 18.54], [1.57, 10.66, 18.54], [-2.05, 5.79, 18.54], [0.48, 11.97, 18.54], [4.24, 8.42, 18.54], [0.48, 9.34, 18.54], [2.67, 10.66, 19.85], [2.05, 7.1, 19.85], [-1.09, 3.55, 20.78], [5.81, 7.1, 20.78], [1.57, 7.12, 22.06], [3.11, 10.65, 22.08], [-0.02, 10.65, 22.11], [4.7, 7.11, 22.06], [1.08, 9.35, 22.09], [3.61, 8.41, 22.04], [1.08, 11.97, 22.13], [-2.66, 5.79, 22.08], [5.82, 7.16, 23.37], [-1.12, 3.53, 23.39], [2.08, 7.17, 24.32], [2.66, 10.52, 24.32], [-1.62, 3.53, 25.55], [0.04, 7.05, 25.51], [3.13, 7.06, 25.68], [1.6, 10.62, 25.69], [-2.04, 5.79, 25.71], [0.52, 11.95, 25.61], [4.23, 8.37, 25.95], [0.51, 9.29, 25.91], [2.76, 10.7, 26.88], [-4.3, 7.1, 26.92], [-4.19, 5.93, 47.13], [-0.02, 3.5, 46.34], [-0.01, 1.61, 45.93], [0.0, 13.91, 45.43], [2.08, 4.23, 44.56], [-4.19, 7.03, 43.22], [-0.02, 4.45, 42.57], [-0.01, 2.61, 41.91], [0.0, 0.85, 41.09], [2.08, 5.3, 40.63], [-4.19, 8.1, 39.17], [-0.01, 5.45, 38.7], [-0.01, 3.69, 37.89], [0.0, 1.92, 37.08], [-0.01, 13.49, 36.61], [-4.19, 9.18, 35.15], [-4.2, 6.53, 34.69], [-0.01, 4.77, 33.87], [0.04, 2.93, 33.19], [-0.01, 0.31, 32.55], [2.04, 3.38, 31.18], [-4.21, 7.89, 30.62], [-0.14, 5.83, 29.88], [-0.15, 3.94, 29.43], [0.19, 1.52, 28.67], [0.0, 5.93, 47.13], [-2.11, 10.61, 46.34], [-2.1, 8.72, 45.93], [-2.09, 6.8, 45.43], [-0.01, 11.33, 44.56], [-0.01, 7.03, 43.22], [-2.11, 11.56, 42.57], [-2.1, 9.71, 41.91], [-2.09, 7.95, 41.09], [-0.01, 12.41, 40.63], [-0.0, 8.1, 39.17], [4.18, 5.45, 38.7], [-2.1, 10.79, 37.89], [-2.09, 9.03, 37.08], [-2.1, 6.38, 36.61], [-0.0, 9.18, 35.15], [-0.01, 6.53, 34.69], [4.18, 4.77, 33.87], [-2.14, 10.08, 33.11], [-2.09, 7.47, 32.61], [-0.01, 10.29, 31.24], [-0.08, 7.71, 30.49], [4.63, 5.55, 29.11], [-1.2, 11.06, 28.0], [-2.24, 8.59, 28.78], [4.19, 5.93, 47.13], [2.08, 10.61, 46.34], [2.09, 8.72, 45.93], [2.1, 6.8, 45.43], [-2.11, 4.23, 44.56], [4.18, 7.03, 43.22], [2.08, 11.56, 42.57], [2.09, 9.71, 41.91], [2.1, 7.95, 41.09], [-2.1, 5.3, 40.63], [4.19, 8.1, 39.17], [-4.2, 5.45, 38.7], [2.09, 10.79, 37.89], [2.1, 9.03, 37.08], [2.08, 6.38, 36.61], [4.19, 9.18, 35.15], [4.18, 6.53, 34.69], [-4.2, 4.77, 33.87], [2.08, 10.0, 33.27], [2.09, 7.41, 32.46], [-2.02, 2.93, 31.22], [4.3, 7.11, 30.26], [-4.14, 5.95, 30.22], [2.17, 11.15, 30.02], [2.12, 8.78, 28.81]], "relaxed_positions_A": [[-1.16, 10.65, 6.63], [-0.4, 7.1, 6.63], [-4.75, 7.1, 7.96], [-3.1, 10.65, 7.96], [-0.01, 3.55, 7.82], [-1.56, 7.1, 7.82], [1.14, 2.25, 7.76], [-2.7, 8.4, 7.77], [1.14, 4.85, 7.76], [3.58, 5.8, 7.76], [-0.5, 7.1, 9.2], [-1.07, 10.66, 9.19], [-4.25, 7.1, 10.13], [2.68, 3.55, 10.13], [-1.56, 10.66, 11.42], [6.27, 7.1, 11.42], [-3.14, 7.1, 11.44], [1.58, 3.55, 11.44], [4.23, 5.8, 11.45], [0.48, 4.86, 11.45], [-2.06, 8.41, 11.45], [0.49, 2.24, 11.45], [2.67, 3.55, 12.75], [-4.24, 7.1, 12.75], [-1.09, 10.66, 13.67], [-0.48, 7.1, 13.67], [-4.71, 7.1, 14.99], [3.14, 3.55, 14.99], [0.0, 3.55, 14.99], [-1.57, 7.1, 14.99], [1.09, 2.24, 14.99], [-2.67, 8.42, 14.99], [1.09, 4.87, 14.99], [3.62, 5.79, 14.99], [-0.48, 7.1, 16.3], [-1.09, 10.66, 16.3], [-4.24, 7.1, 17.23], [2.67, 3.55, 17.23], [-1.57, 10.66, 18.54], [0.0, 0.0, 18.54], [-3.14, 7.1, 18.54], [1.57, 3.55, 18.54], [4.24, 5.79, 18.54], [0.48, 4.87, 18.54], [-2.05, 8.42, 18.54], [0.48, 2.24, 18.54], [2.67, 3.55, 19.85], [-4.24, 7.1, 19.85], [-1.09, 10.66, 20.78], [-0.48, 7.1, 20.78], [-4.7, 7.1, 22.08], [3.14, 3.55, 22.15], [-0.0, 3.55, 22.09], [-1.57, 7.1, 22.08], [1.09, 2.24, 22.08], [-2.66, 8.41, 22.06], [1.08, 4.87, 22.11], [3.63, 5.79, 22.09], [-0.47, 7.12, 23.39], [-1.08, 10.62, 23.43], [-4.19, 7.15, 24.32], [2.64, 3.49, 24.38], [-1.56, 10.68, 25.89], [0.03, 14.14, 25.49], [-3.15, 7.09, 25.7], [1.54, 3.49, 25.69], [4.28, 5.79, 25.58], [0.41, 4.82, 25.66], [-1.99, 8.36, 25.88], [0.38, 2.19, 25.74], [2.54, 3.45, 27.0], [1.98, 6.89, 26.87], [-1.16, 3.55, 6.63], [5.88, 7.1, 6.63], [1.53, 7.1, 7.96], [-3.1, 3.55, 7.96], [-0.01, 10.65, 7.82], [4.73, 7.1, 7.82], [1.14, 9.35, 7.76], [3.58, 8.4, 7.77], [1.14, 11.95, 7.76], [-2.7, 5.8, 7.76], [5.78, 7.1, 9.2], [-1.07, 3.55, 9.19], [2.04, 7.1, 10.13], [2.68, 10.66, 10.13], [-1.56, 3.55, 11.42], [-0.01, 7.1, 11.42], [3.14, 7.1, 11.44], [1.58, 10.66, 11.44], [-2.06, 5.8, 11.45], [0.48, 11.96, 11.45], [4.23, 8.41, 11.45], [0.49, 9.35, 11.45], [2.67, 10.66, 12.75], [2.05, 7.1, 12.75], [-1.09, 3.55, 13.67], [5.81, 7.1, 13.67], [1.57, 7.1, 14.99], [3.14, 10.66, 14.99], [0.0, 10.66, 14.99], [4.71, 7.1, 14.99], [1.09, 9.34, 14.99], [3.62, 8.42, 14.99], [1.09, 11.97, 14.99], [-2.67, 5.79, 14.99], [5.81, 7.1, 16.3], [-1.09, 3.55, 16.3], [2.05, 7.1, 17.23], [2.67, 10.66, 17.23], [-1.57, 3.55, 18.54], [0.0, 7.1, 18.54], [3.14, 7.1, 18.54], [1.57, 10.66, 18.54], [-2.05, 5.79, 18.54], [0.48, 11.97, 18.54], [4.24, 8.42, 18.54], [0.48, 9.34, 18.54], [2.67, 10.66, 19.85], [2.05, 7.1, 19.85], [-1.09, 3.55, 20.78], [5.81, 7.1, 20.78], [1.57, 7.11, 22.08], [3.12, 10.65, 22.1], [-0.02, 10.65, 22.11], [4.71, 7.11, 22.07], [1.08, 9.34, 22.08], [3.62, 8.41, 22.04], [1.08, 11.97, 22.12], [-2.65, 5.79, 22.08], [5.82, 7.15, 23.37], [-1.11, 3.53, 23.39], [2.08, 7.18, 24.31], [2.67, 10.53, 24.32], [-1.6, 3.53, 25.59], [0.03, 7.05, 25.54], [3.13, 7.06, 25.68], [1.61, 10.62, 25.68], [-2.04, 5.78, 25.69], [0.53, 11.96, 25.59], [4.24, 8.36, 25.94], [0.52, 9.29, 25.89], [2.76, 10.7, 26.87], [-4.3, 7.08, 26.92], [-4.21, 5.93, 47.06], [-0.04, 3.51, 46.27], [-0.03, 1.62, 45.85], [-0.03, 13.91, 45.36], [2.05, 4.23, 44.49], [-4.22, 7.03, 43.15], [-0.04, 4.46, 42.5], [-0.03, 2.61, 41.84], [-0.02, 0.85, 41.02], [2.06, 5.31, 40.56], [-4.22, 8.1, 39.09], [-0.04, 5.46, 38.63], [-0.03, 3.69, 37.82], [-0.02, 1.93, 37.01], [-0.04, 13.49, 36.54], [-4.22, 9.18, 35.08], [-4.23, 6.54, 34.61], [-0.03, 4.77, 33.8], [0.01, 2.94, 33.1], [-0.04, 0.31, 32.53], [1.99, 3.39, 31.16], [-4.23, 7.91, 30.59], [-0.17, 5.82, 29.77], [-0.21, 3.94, 29.27], [0.17, 1.5, 28.69], [-0.03, 5.93, 47.06], [-2.14, 10.61, 46.27], [-2.13, 8.72, 45.85], [-2.12, 6.81, 45.36], [-0.04, 11.33, 44.49], [-0.03, 7.03, 43.15], [-2.14, 11.56, 42.5], [-2.13, 9.72, 41.84], [-2.12, 7.95, 41.02], [-0.04, 12.41, 40.56], [-0.03, 8.1, 39.09], [4.15, 5.46, 38.63], [-2.13, 10.79, 37.82], [-2.12, 9.03, 37.01], [-2.13, 6.39, 36.54], [-0.03, 9.18, 35.08], [-0.04, 6.54, 34.61], [4.16, 4.77, 33.8], [-2.17, 10.07, 33.04], [-2.12, 7.46, 32.58], [-0.03, 10.28, 31.21], [-0.09, 7.7, 30.4], [4.64, 5.56, 29.06], [-1.17, 11.07, 27.96], [-2.27, 8.62, 28.81], [4.16, 5.93, 47.06], [2.05, 10.61, 46.27], [2.06, 8.72, 45.85], [2.07, 6.81, 45.36], [-2.14, 4.23, 44.49], [4.16, 7.03, 43.15], [2.05, 11.56, 42.5], [2.06, 9.72, 41.84], [2.07, 7.95, 41.02], [-2.13, 5.31, 40.56], [4.16, 8.1, 39.09], [-4.23, 5.46, 38.63], [2.06, 10.79, 37.82], [2.07, 9.03, 37.01], [2.06, 6.39, 36.54], [4.16, 9.18, 35.08], [4.15, 6.54, 34.61], [-4.22, 4.77, 33.8], [2.06, 10.0, 33.18], [2.07, 7.4, 32.43], [-2.05, 2.97, 31.17], [4.29, 7.14, 30.18], [-4.18, 5.96, 30.19], [2.14, 11.15, 29.95], [2.1, 8.78, 28.83]], "largest_force_eV_per_A": 0.067}, "notes_on_the_results": {"warnings": ["The joined cell has rearranged, moving an atom of O in Rb₂HgO₂ by 1.4 Å, and another search could end elsewhere."]}, "run_times": ["structure search with the learned potential PET-MAD and D3 (219 atoms): 411 s on 16 vCPUs (AMD EPYC).", "r²SCAN+rVV10 potentials and edges of a bulk crystal in our DFT code, 2 runs (5 to 12 atoms): 5 to 9 s each on 16 vCPUs (AMD EPYC).", "HSE06 band edges of a bulk crystal in our DFT code, 2 runs (5 to 12 atoms): 8 to 21 s each on 16 vCPUs (AMD EPYC, Intel Xeon).", "r²SCAN+rVV10 relaxation of a slab in our DFT code, 3 runs (75 to 219 atoms): 58 to 902 s each on 16 vCPUs (AMD EPYC, Intel Xeon).", "r²SCAN+rVV10 single point of a slab in our DFT code, 3 runs (75 to 219 atoms): 62 to 187 s each on 16 vCPUs (AMD EPYC, Intel Xeon)."]}